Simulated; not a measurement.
{"property": "energy of slip along a plane", "host": "CuPd", "host_structure": "B2", "slip": "slip by 1/2[1 1 -1] on (1 1 2)", "series": ["The slip by 1/2[1 1 -1] on (1 1 2) in B2 crystals", "Slip in B2 CuPd"], "definition": "It's the generalised stacking-fault energy: the excess over the perfect crystal, for each unit of area, as the crystal above a plane slips on that below. Its highest value is the unstable fault energy, and isn't a dislocation's Peierls barrier. On the straight path the atoms and the cell relax only along the normal. No atom relaxes along the vector, and the plane keeps its smallest cell, so a lower route may exist.", "method": "r²SCAN, with plane waves and PAW, in a leaning periodic cell of 36 atoms with no vacuum, and one slip plane in its 22 Å. The learned potential PET-MAD mapped 99 shifts, up to 0.9 Å to either side of the straight path. It found no route over 4% lower, and r²SCAN's top fell by under 2% when it was shaken and freed sideways. The plane waves faded out smoothly about a cutoff of 450 eV, with Gaussian smearing of 0.2 eV, and energies are taken to zero width. It was relaxed on 8×7×2 k-points, and its energy is on 13×11×2. The DFT code's search for lower electronic states ran on each final structure, on the coarser mesh, and included magnetic ones. PBEsol, RPBE and LDA repeated the highest points and the end as single points on r²SCAN's structures, at 360, 360 and 360 eV. The structures were scaled by 0.994 for PBEsol, 1.022 for RPBE and 0.983 for LDA, which brings the pure host to that functional's own volume. There is no spin–orbit coupling, and no vibration or temperature. Neighbours are listed out to 3.15 Å, or to 1.22 times the nearest one's distance if that is more.", "known_errors": "The energy of slip hasn't been checked against measurements. Cells half as long again moved six curves' tops by 0.3% on average. A search on a wider grid, with about four times the points, found no lower unbroken path for any of 20 curves drawn at random.", "geometry_r2SCAN": {"vector_in_the_printed_cells_ang": [0.0, -2.581, 0.0], "its_length_ang": 2.581, "gap_between_the_atomic_planes_ang": 1.217}, "straight_path": {"highest_energy_mJ_per_m2": {"r2SCAN": 495, "PBEsol": 534, "RPBE": 424, "LDA": 557}, "agreement": "The methods agree on the sign. They span 133, or 26% of their mean size.", "its_share_of_the_vector": 0.5, "steepest_slope_r2SCAN_GPa": 6.49, "curve_r2SCAN": {"share_of_the_vector": [0.1, 0.2, 0.3, 0.4, 0.5, 0.6, 0.7, 0.8, 0.9, 1.0], "energy_mJ_per_m2": [60.8, 210, 366, 467, 495, 461, 389, 304, 233, 207], "restoring_stress_GPa": [4.52, 6.5, 5.33, 2.6, -0.14, -2.14, -3.1, -3.08, -1.92, 0.53], "expansion_along_the_normal_ang": [-0.02, 0.0, 0.06, 0.11, 0.14, 0.16, 0.15, 0.12, 0.07, 0.02], "shortest_distance_across_the_plane_ang": ["Cu–Pd 2.52", "Cu–Pd 2.49", "Pd–Cu 2.50", "Cu–Pd 2.52", "Cu–Cu 2.54", "Cu–Cu 2.51", "Cu–Cu 2.49", "Cu–Cu 2.46", "Cu–Cu 2.46", "Cu–Cu 2.49"]}, "at_the_highest_point_r2SCAN": {"on_the_coarser_mesh_mJ_per_m2": 487, "nearest_inequivalent_atoms": [{"element": "Cu", "height_ang": -1.82, "neighbours_ang": "2 Pd at 2.539, 1 Cu at 2.545, 2 Pd at 2.582, 2 Pd at 2.595, 1 Pd at 2.617, 2 Cu at 2.970, 2 Cu at 3.006, 1 Cu at 3.025", "bader_charge_e": 0.24}, {"element": "Pd", "height_ang": -0.69, "neighbours_ang": "2 Cu at 2.539, 3 Cu at 2.556, 2 Cu at 2.582, 1 Pd at 2.686, 1 Pd at 2.931, 2 Pd at 2.973", "bader_charge_e": -0.25}, {"element": "Cu", "height_ang": -0.62, "neighbours_ang": "1 Cu at 2.545, 2 Pd at 2.557, 2 Pd at 2.582, 1 Pd at 2.588, 2 Pd at 2.605, 2 Cu at 2.970, 1 Cu at 3.013", "bader_charge_e": 0.24}, {"element": "Cu", "height_ang": 0.69, "neighbours_ang": "1 Cu at 2.545, 2 Pd at 2.557, 2 Pd at 2.582, 1 Pd at 2.588, 2 Pd at 2.605, 2 Cu at 2.970, 1 Cu at 3.013", "bader_charge_e": 0.24}, {"element": "Pd", "height_ang": 0.76, "neighbours_ang": "2 Cu at 2.539, 3 Cu at 2.556, 2 Cu at 2.582, 1 Pd at 2.686, 1 Pd at 2.931, 2 Pd at 2.973", "bader_charge_e": -0.25}, {"element": "Cu", "height_ang": 1.88, "neighbours_ang": "2 Pd at 2.539, 1 Cu at 2.545, 2 Pd at 2.582, 2 Pd at 2.595, 1 Pd at 2.617, 2 Cu at 2.970, 2 Cu at 3.006, 1 Cu at 3.025", "bader_charge_e": 0.24}], "cell_ang": [[4.214, 0.0, 0.0], [0.0, 5.161, 0.0], [0.0, -1.29, 22.042]], "atoms_ang": ["Cu 2.107 3.441 0.537", "Pd 2.107 0.860 0.535", "Cu 0.000 1.720 1.752", "Pd 0.000 4.301 1.753", "Cu 2.107 0.000 2.966", "Pd 2.107 2.581 2.971", "Cu 0.000 3.441 4.188", "Pd 0.000 0.860 4.184", "Cu 2.107 1.720 5.407", "Pd 2.107 4.301 5.398", "Cu 0.000 0.000 6.610", "Pd 0.000 2.581 6.626", "Cu 2.107 3.441 7.818", "Pd 2.107 0.860 7.850", "Cu 0.000 1.720 9.098", "Pd 0.000 4.301 9.023", "Cu 2.107 0.000 10.291", "Pd 2.107 2.581 10.223", "Cu 0.000 2.151 11.606", "Pd 0.000 -0.430 11.674", "Cu 2.107 0.430 12.799", "Pd 2.107 3.011 12.874", "Cu 0.000 3.871 14.079", "Pd 0.000 1.290 14.047", "Cu 2.107 2.151 15.287", "Pd 2.107 -0.430 15.271", "Cu 0.000 0.430 16.490", "Pd 0.000 3.011 16.500", "Cu 2.107 3.871 17.709", "Pd 2.107 1.290 17.713", "Cu 0.000 2.151 18.931", "Pd 0.000 -0.430 18.926", "Cu 2.107 0.430 20.146", "Pd 2.107 3.011 20.144", "Cu 0.000 3.871 21.361", "Pd 0.000 1.290 21.363"]}}, "energy_at_the_straight_path's_end_mJ_per_m2": {"r2SCAN": 207, "PBEsol": 204, "RPBE": 177, "LDA": 214}, "perfect_crystal_r2SCAN": {"space_group": "Pm-3m (221)", "unstrained_cell_to_which_the_indices_refer": {"a_ang": 2.98, "b_ang": 2.98, "c_ang": 2.98, "alpha": 90.0, "beta": 90.0, "gamma": 90.0}, "bulk_modulus_at_fixed_shape_and_sites_GPa": 173, "atoms": [{"element": "Cu", "neighbours_ang": "8 Pd at 2.581, 6 Cu at 2.980", "bader_charge_e": 0.25}, {"element": "Pd", "neighbours_ang": "8 Cu at 2.581, 6 Pd at 2.980", "bader_charge_e": -0.25}]}, "run_times": ["r²SCAN relaxation of the perfect crystal, in the DFT code (2 atoms): 21 s on 8 vCPUs (AMD EPYC).", "a search of paths of slip on the learned potential PET-MAD (22 atoms): 38 s on 16 vCPUs (AMD EPYC).", "r²SCAN single points of the perfect crystal, in the DFT code (36 atoms): 611 s on 8 vCPUs (Intel Xeon).", "r²SCAN relaxations and single points along a slip, in the DFT code, 11 runs (36 atoms): 257 to 822 s each on 16 vCPUs (AMD EPYC, AMD EPYC 9755, Intel Xeon, Intel Xeon 6975P-C).", "PBEsol search for the perfect crystal's volume, in the DFT code (2 atoms): 13 s on 8 vCPUs (AMD EPYC 9755).", "PBEsol single points on r²SCAN's structures, in the DFT code (36 atoms): 739 s on 16 vCPUs (Intel Xeon).", "RPBE search for the perfect crystal's volume, in the DFT code (2 atoms): 22 s on 8 vCPUs (AMD EPYC 9755).", "RPBE single points on r²SCAN's structures, in the DFT code (36 atoms): 506 s on 16 vCPUs (Intel Xeon 6975P-C).", "LDA search for the perfect crystal's volume, in the DFT code (2 atoms): 9 s on 8 vCPUs (AMD EPYC 9755).", "LDA single points on r²SCAN's structures, in the DFT code (36 atoms): 476 s on 16 vCPUs (Intel Xeon 6975P-C)."]}